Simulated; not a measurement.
{"formula": "Fr2KAs", "space_group": "P6_3/mmc", "property": "Bader charges", "method": {"name": "r²SCAN+rVV10, with Bader's analysis of the density", "program": "our DFT code", "known_error": "In our tests on over 100 crystals, our DFT code's and VASP's mean charges of an element differed by 0.01 e in the median, and by about 0.3 e at most, in perchlorates, where our DFT code's match a calculation with all the electrons."}, "notes": ["A Bader charge is not an oxidation state: in a salt it's usually smaller, and in an alloy it also counts how the atoms share the space.", "Our own script averages the atoms' charges, and gives any maximum of the density on a bond between two like atoms of a non-metal or metalloid to those atoms.", "The values leave out spin–orbit coupling.", "The remaining notes are on the crystal's structure and ground state.", "Rough estimates, from structures that learned potentials relaxed, put some other structures of this formula higher, and DFT didn't calculate them.", "Nearly all the compounds of Fr from which the hull is built are copies of like elements' compounds, so a missing competing phase is likelier than usual."], "caution": "The crystal's structure or ground state is in some doubt; see the notes after the results.", "values": {"mean_charges_e": {"Fr": 0.58, "K": 0.71, "As": -1.88}, "mean_basin_volumes_Å3": {"Fr": 48.3, "K": 25.7, "As": 57.1}}, "structure": {"cell": {"a": 5.903, "c": 12.011}, "sites": [["Fr", "4f", "1/3", "2/3", 0.5868], ["K", "2b", 0, 0, 0.25], ["As", "2c", "1/3", "2/3", 0.25]], "relaxed_in": "r²SCAN+rVV10", "starting_structure": "a guess, made by putting other elements into another crystal's structure, with its cell estimated from like compounds, by learned potentials and a fit to DFT's volumes"}, "ground_state": {"method": "r²SCAN+rVV10", "program": "our DFT code", "energy_above_hull_meV_per_atom": 0, "magnetic_order": "none"}, "notes_on_the_results": {"notes": ["The remaining notes are on the crystal's structure and ground state.", "In r²SCAN+rVV10, a gap as narrow as this crystal's is often half the real one, or less."]}, "run_times": {"this_property": ["Our DFT code, r²SCAN+rVV10 single point with Bader charges (8 atoms, 324 k-points): 65 s on 4 vCPUs (Intel Xeon)."]}}